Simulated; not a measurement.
{"series": "Wet etching by F⁻, with 3 further water molecules: Si–H, with H or F on the centre", "what_changes": "the number of F groups on the centre", "about": "These values are gathered from the members' own records, and the series may have further members that aren't given here. A pair of members is compared in the methods that have both. The methods disagree on it if two put it in opposite orders, each by more than any stated margin, and it's otherwise too close to tell if one is within that margin. Signs are counted likewise. A percentage is null where the mean size is within the margin. Agreement between methods doesn't show that they're right.", "quantities": [{"quantity": "the free-energy barrier at 25 °C, in kJ/mol, as the largest rise from the separate reactants, their complex or an intermediate", "methods_and_checks": ["Each cluster is a free molecule, whose name gives the bond that breaks after a dash, or as atoms 1 and 2 of its SMILES, and one step's rate isn't a film's etch rate. The functionals' values are def2-TZVPD single points by PySCF 2.15.1, in SMD water unless another continuum is named, on B3LYP-D4's structures, which a learned potential proposed, and with B3LYP-D4's vibrations. Any CCSD(T) is Psi4 1.11's DLPNO, with MP2's correction to the basis limit and ωB97M-V's solvation. The separate reactants are the cluster alone, and the etchant with its waters, each at 1 mol/L but for water, which is pure. Every method's barrier is along the path whose top is the lowest found by ωB97M-V, though it may start from a minimum beside that path, and every method's highest free energy is on that same path, which needn't be the lowest by the other methods. These calculations missed their check against measurements. ωB97M-V's barriers are 13 kJ/mol (17%) off on average for molecules in water, and order 49 of 53 clearly different pairs rightly, but its differences are about as far off as the measured ones are large. Against films' etch rates it's 27 kJ/mol (30%) off for Si, Ge and their compounds, and 44 (54%) too low for metals' oxides. It orders only 24 of 35 clear pairs of films rightly, and wrongly makes nitride faster than silica in dilute HF, and Ge slower than Si in H₂O₂."], "members": [{"member": "SiH₃–H", "note": "Associative.", "ωB97M-V": 108.2, "PBE0-D3(BJ)": 100.2, "r²SCAN-D4": 90.8, "LC-ωPBE-D3(BJ)": 112.1, "CCSD(T)": 115.3, "ωB97M-V in C-PCM": 101.9}, {"member": "SiHF₂–H", "note": "Associative.", "ωB97M-V": 94.6, "PBE0-D3(BJ)": 84.4, "r²SCAN-D4": 70.9, "LC-ωPBE-D3(BJ)": 90.5, "CCSD(T)": 106.8, "ωB97M-V in C-PCM": 96.5}, {"member": "SiF₃–H", "note": "Associative.", "ωB97M-V": 76.2, "PBE0-D3(BJ)": 66.2, "r²SCAN-D4": 53.6, "LC-ωPBE-D3(BJ)": 71.2, "CCSD(T)": 88.3, "ωB97M-V in C-PCM": 76.9}], "agreement": {"margin": 4.0, "all methods": {"on_each_member's_sign": {"agree": 3, "disagree": 0}, "on_each_pair's_order": {"agree": 3, "disagree": 0}}, "PBE0-D3(BJ) against ωB97M-V": {"on_each_member's_sign": {"agree": 3, "disagree": 0}, "on_each_pair's_order": {"agree": 3, "disagree": 0}, "mean_difference": -9.4, "mean_absolute_difference_as_percent_of_the_mean_size": 10.1, "mean_absolute_difference_in_changes_between_members_as_percent_of_their_mean_size": 6.9}, "r²SCAN-D4 against ωB97M-V": {"on_each_member's_sign": {"agree": 3, "disagree": 0}, "on_each_pair's_order": {"agree": 3, "disagree": 0}, "mean_difference": -21.2, "mean_absolute_difference_as_percent_of_the_mean_size": 22.8, "mean_absolute_difference_in_changes_between_members_as_percent_of_their_mean_size": 19.7}, "LC-ωPBE-D3(BJ) against ωB97M-V": {"on_each_member's_sign": {"agree": 3, "disagree": 0}, "on_each_pair's_order": {"agree": 3, "disagree": 0}, "mean_difference": -1.73, "mean_absolute_difference_as_percent_of_the_mean_size": 4.7, "mean_absolute_difference_in_changes_between_members_as_percent_of_their_mean_size": 27.8}, "CCSD(T) against ωB97M-V": {"on_each_member's_sign": {"agree": 3, "disagree": 0}, "on_each_pair's_order": {"agree": 3, "disagree": 0}, "mean_difference": 10.5, "mean_absolute_difference_as_percent_of_the_mean_size": 11.3, "mean_absolute_difference_in_changes_between_members_as_percent_of_their_mean_size": 15.9}, "ωB97M-V in C-PCM against ωB97M-V": {"on_each_member's_sign": {"agree": 3, "disagree": 0}, "on_each_pair's_order": {"agree": 3, "disagree": 0}, "mean_difference": -1.23, "mean_absolute_difference_as_percent_of_the_mean_size": 3.2, "mean_absolute_difference_in_changes_between_members_as_percent_of_their_mean_size": 25.6}}}, {"quantity": "the path's highest free energy above the separate reactants at 25 °C, in kJ/mol", "methods_and_checks": ["Each cluster is a free molecule, whose name gives the bond that breaks after a dash, or as atoms 1 and 2 of its SMILES, and one step's rate isn't a film's etch rate. The functionals' values are def2-TZVPD single points by PySCF 2.15.1, in SMD water unless another continuum is named, on B3LYP-D4's structures, which a learned potential proposed, and with B3LYP-D4's vibrations. Any CCSD(T) is Psi4 1.11's DLPNO, with MP2's correction to the basis limit and ωB97M-V's solvation. The separate reactants are the cluster alone, and the etchant with its waters, each at 1 mol/L but for water, which is pure. Every method's barrier is along the path whose top is the lowest found by ωB97M-V, though it may start from a minimum beside that path, and every method's highest free energy is on that same path, which needn't be the lowest by the other methods. These calculations missed their check against measurements. ωB97M-V's barriers are 13 kJ/mol (17%) off on average for molecules in water, and order 49 of 53 clearly different pairs rightly, but its differences are about as far off as the measured ones are large. Against films' etch rates it's 27 kJ/mol (30%) off for Si, Ge and their compounds, and 44 (54%) too low for metals' oxides. It orders only 24 of 35 clear pairs of films rightly, and wrongly makes nitride faster than silica in dilute HF, and Ge slower than Si in H₂O₂."], "members": [{"member": "SiH₃–H", "ωB97M-V": 108.2, "PBE0-D3(BJ)": 100.2, "r²SCAN-D4": 90.8, "LC-ωPBE-D3(BJ)": 112.1, "CCSD(T)": 115.3, "ωB97M-V in C-PCM": 101.9}, {"member": "SiHF₂–H", "ωB97M-V": 75.1, "PBE0-D3(BJ)": 70.5, "r²SCAN-D4": 51.5, "LC-ωPBE-D3(BJ)": 77.2, "CCSD(T)": 92.0, "ωB97M-V in C-PCM": 72.5}, {"member": "SiF₃–H", "ωB97M-V": 41.6, "PBE0-D3(BJ)": 38.5, "r²SCAN-D4": 28.2, "LC-ωPBE-D3(BJ)": 43.3, "CCSD(T)": 57.7, "ωB97M-V in C-PCM": 39.1}], "agreement": {"margin": 4.0, "all methods": {"on_each_member's_sign": {"agree": 3, "disagree": 0}, "on_each_pair's_order": {"agree": 3, "disagree": 0}}, "PBE0-D3(BJ) against ωB97M-V": {"on_each_member's_sign": {"agree": 3, "disagree": 0}, "on_each_pair's_order": {"agree": 3, "disagree": 0}, "mean_difference": -5.23, "mean_absolute_difference_as_percent_of_the_mean_size": 7.0, "mean_absolute_difference_in_changes_between_members_as_percent_of_their_mean_size": 7.4}, "r²SCAN-D4 against ωB97M-V": {"on_each_member's_sign": {"agree": 3, "disagree": 0}, "on_each_pair's_order": {"agree": 3, "disagree": 0}, "mean_difference": -18.1, "mean_absolute_difference_as_percent_of_the_mean_size": 24.2, "mean_absolute_difference_in_changes_between_members_as_percent_of_their_mean_size": 15.3}, "LC-ωPBE-D3(BJ) against ωB97M-V": {"on_each_member's_sign": {"agree": 3, "disagree": 0}, "on_each_pair's_order": {"agree": 3, "disagree": 0}, "mean_difference": 2.57, "mean_absolute_difference_as_percent_of_the_mean_size": 3.4, "mean_absolute_difference_in_changes_between_members_as_percent_of_their_mean_size": 3.3}, "CCSD(T) against ωB97M-V": {"on_each_member's_sign": {"agree": 3, "disagree": 0}, "on_each_pair's_order": {"agree": 3, "disagree": 0}, "mean_difference": 13.4, "mean_absolute_difference_as_percent_of_the_mean_size": 17.8, "mean_absolute_difference_in_changes_between_members_as_percent_of_their_mean_size": 14.7}, "ωB97M-V in C-PCM against ωB97M-V": {"on_each_member's_sign": {"agree": 3, "disagree": 0}, "on_each_pair's_order": {"agree": 3, "disagree": 0}, "mean_difference": -3.8, "mean_absolute_difference_as_percent_of_the_mean_size": 5.1, "mean_absolute_difference_in_changes_between_members_as_percent_of_their_mean_size": 5.7}}}]}